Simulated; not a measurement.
{"formula": "Pa2N3Cl", "space_group": "C2/m", "property": "lattice thermal conductivity", "of": {"temperature_K": 600}, "method": {"name": "the phonons' Boltzmann equation with three-phonon, four-phonon and isotope scattering, and wave-like tunnelling between branches, on forces from r²SCAN+rVV10", "program": "The DFT code, phono3py 4.13 and FourPhonon 1.3, with our own scripts for the force constants", "known_error": "In our test of r²SCAN near 300 K on 44 crystals that are bonded in three dimensions, it lay typically 13% above single crystals' measured values and 50% above polycrystals', and one in ten was off by a factor of 2."}, "notes": ["The crystal is taken as perfectly ordered, and any mixing of its elements on one kind of site, as in a solid solution, would usually lower the conductivity, and greatly if their masses differ widely.", "The conductivity is a mean over directions, for the perfect lattice as it is at 0 K, whether or not that survives to this temperature.", "The force constants were fitted to the forces in 118 randomly displaced supercells, with Born charges found by perturbation theory with r²SCAN.", "The strongest bonds set the cubic forces' share, which says little of a loosely held atom.", "The carriers' medians are weighted by the heat that each mode carries, and that of the free path needn't be the product of the other two. These medians follow whichever modes still carry the heat, so more scattering can raise them.", "The carriers' speed along a direction is only its part that way, and the figures that name no direction are of the mean.", "Branches are counted from the lowest at each wavevector.", "The phonons' mesh has 702 wavevectors, and a listed mode's share of the heat is that of all its equivalent wavevectors together. The modes nearest Γ also stand for the longer waves that the mesh misses, so their shares, and those of the lowest frequencies, depend on the mesh.", "Tunnelling between branches is in the conductivity, and is left out of the shares of the heat and of the medians.", "An element's sites are numbered in the order in which the structure lists them.", "Pa is taken as one isotope, and the defects that radioactive decay leaves in a real crystal, which lower its conductivity, are left out.", "Wavevectors q are in the reciprocal axes of the conventional cell.", "The vibrations are calculated without spin–orbit coupling, which can shift them with such heavy atoms.", "The remaining notes are on the crystal's structure and ground state.", "Few compounds of Pa have been made, so a missing competing phase is likelier than usual.", "The gap in r²SCAN+rVV10 is typically 20 to 30% too narrow, by our tests."], "caution": "The crystal's structure or ground state is in some doubt; see the notes after the results.", "structure": {"cell": {"a": 16.311, "b": 3.851, "c": 6.604, "beta": 92.27}, "sites": [["Pa", "4i", 0.159, 0, 0.4258], ["Pa", "4i", 0.3393, 0, 0.114], ["N", "4i", 0.12, 0, 0.7372], ["N", "4i", 0.2014, 0, 0.1042], ["N", "4i", 0.3009, 0, 0.4491], ["Cl", "4i", 0.4542, 0, 0.7671]], "relaxed_in": "r²SCAN+rVV10", "starting_structure": "a guess, made by putting other elements into another crystal's structure, and relaxing or resizing it with learned potentials"}, "values": {"conductivity_W_per_m_K": 3.1, "conductivity_by_axis_W_per_m_K": {"a": 0.77, "b": 4.7, "c": 3.8}, "isotopically_pure_conductivity_W_per_m_K": 3.1, "conductivity_in_100_nm_grains_W_per_m_K": 2.5, "conductivity_by_axis_within_one_100_nm_grain_W_per_m_K": {"a": 0.52, "b": 4.0, "c": 2.9}, "frequency_below_which_heat_is_carried_in_100_nm_grains_cm-1": {"50%": 61, "90%": 460}, "percent_of_heat_by_the_lowest_three_branches_in_100_nm_grains": 68, "lattice_thermal_diffusivity_mm2_per_s": 1.4, "isochoric_heat_capacity_MJ_per_m3_K": 2.26, "heat_carriers": {"median_free_path_nm": 17, "median_speed_km_per_s": 2.4, "median_lifetime_ps": 6.5, "percent_of_heat_capacity_that_carries_half_the_heat": 1.6}, "heat_carriers_along_the_best_direction": {"median_speed_km_per_s": 2.1, "median_lifetime_ps": 3.6, "percent_of_heat_capacity_that_carries_half_the_heat": 1.9}, "heat_carriers_along_the_worst_direction": {"median_speed_km_per_s": 1.4, "median_lifetime_ps": 32, "percent_of_heat_capacity_that_carries_half_the_heat": 0.06}, "frequency_below_which_heat_is_carried_cm-1": {"50%": 49, "90%": 393}, "percent_of_heat_by_frequency_cm-1": {"0 to 100": 77, "100 to 200": 9, "200 to 300": 1, "300 to 400": 2, "400 to 500": 4, "500 to 600": 3, "over 600": 3}, "percent_of_heat_by_branch": {"1": 26, "2": 23, "3": 26, "4": 1, "5": 2, "6": 1, "7 to 36": 20}, "modes_that_carry_the_most_heat": [{"branch": 3, "at": "q = (0, 0, 1/9)", "equivalent_wavevectors": 2, "frequency_cm-1": 29, "speed_km_per_s": 5.1, "lifetime_ps": 30, "percent_of_heat": 2.6}, {"branch": 3, "at": "q = (1/3, 1/13, 0)", "equivalent_wavevectors": 4, "frequency_cm-1": 38, "speed_km_per_s": 4.6, "lifetime_ps": 14, "percent_of_heat": 2.0}, {"branch": 2, "at": "q = (0, 1/13, 1/9)", "equivalent_wavevectors": 4, "frequency_cm-1": 28, "speed_km_per_s": 3.2, "lifetime_ps": 28, "percent_of_heat": 1.9}, {"branch": 3, "at": "q = (0, 1/13, 0)", "equivalent_wavevectors": 2, "frequency_cm-1": 35, "speed_km_per_s": 5.1, "lifetime_ps": 16, "percent_of_heat": 1.7}, {"branch": 3, "at": "q = (1/3, 0, 1/9)", "equivalent_wavevectors": 2, "frequency_cm-1": 33, "speed_km_per_s": 4.6, "lifetime_ps": 23, "percent_of_heat": 1.6}, {"branch": 3, "at": "q = (1/3, 0, −1/9)", "equivalent_wavevectors": 2, "frequency_cm-1": 32, "speed_km_per_s": 4.5, "lifetime_ps": 21, "percent_of_heat": 1.5}, {"branch": 3, "at": "q = (1/3, 0, 0)", "equivalent_wavevectors": 2, "frequency_cm-1": 16, "speed_km_per_s": 2.2, "lifetime_ps": 64, "percent_of_heat": 1.3}, {"branch": 2, "at": "q = (1/3, 1/13, 1/9)", "equivalent_wavevectors": 4, "frequency_cm-1": 31, "speed_km_per_s": 3.0, "lifetime_ps": 24, "percent_of_heat": 1.2}], "heat_capacity_weighted_anharmonic_linewidth_percent_of_frequency": 3.6, "cubic_forces_at_classical_thermal_displacements_percent_of_harmonic": 16, "four_phonon_percent_of_heat_carrying_phonons_scattering": 11, "tunnelling_percent_of_conductivity": 11}, "ground_state": {"method": "r²SCAN+rVV10", "program": "dft", "energy_above_hull_meV_per_atom": 0, "magnetic_order": "none"}, "notes_on_the_results": {"notes": ["The conductivity would be 12% higher without four-phonon scattering, and 1% lower in the relaxation-time approximation.", "Our own correction for the longest sound waves, which phono3py's mesh samples poorly, gives 9% of the conductivity.", "The grains' walls are taken to scatter every phonon. The conductivity in grains includes 0.34 W/(m K) of tunnelling, which was calculated again with the walls' scattering added to the modes' widths. The values by axis within one grain include tunnelling.", "Tunnelling isn't calculated again for the mean values without four-phonon scattering and with one isotope of each element, but is held at 0.34 W/(m K).", "By the fitted force constants, the lowest optical mode at Γ is 81 cm⁻¹, moving the atoms mostly along b, with 96% of its kinetic energy on Pa (82% on Pa2 and 14% on Pa1); and the lowest mode of the waves that double the cell, at the zone-boundary point q = (1, 0, 0), is 25 cm⁻¹, moving the atoms mostly along c, with 90% of its kinetic energy on Pa (47% on Pa2 and 43% on Pa1). Under 40 cm⁻¹ the fit can be off by tens of cm⁻¹, and can hide a weak instability. A mode can be low because its atoms are heavy, so these shares needn't show which atom is held most loosely.", "A separate calculation of its harmonic spectrum, by frozen waves, found no imaginary mode at its own wavevectors.", "The remaining notes are on the crystal's structure and ground state.", "The crystal's strongest bonds, judged by their lengths, formed layers before its relaxation, and now form a three-dimensional network."]}, "run_times": {"this_property": ["Drawing of randomly displaced supercells: 2 s on 4 vCPUs (AMD EPYC).", "r²SCAN+rVV10 single point, 78 runs: from 10 s (48 atoms, 2×2×2 k-mesh) to 48 s (60 atoms, 8 k-points) on 16 vCPUs, summing to 25 min.", "r²SCAN+rVV10 single point, 44 runs: from 24 s (36 atoms, 2×2×2 k-mesh) to 38 s (36 atoms, 8 k-points) on 4 vCPUs (Intel Xeon), summing to 23 min.", "r²SCAN DFPT permittivity and Born charges with their ground state (12 atoms, 80 k-points, 80-point k-mesh for the field's response in a reduced basis, 480-point k-mesh for the sum of the electric susceptibility): 4.0 min on 16 vCPUs (Intel Xeon).", "phono3py and FourPhonon, phonon Boltzmann transport with three-phonon scattering and randomly sampled four-phonon processes, after a fit of force constants to given forces (12 atoms, 702 three-phonon q-points): 6.8 min on 16 vCPUs (AMD EPYC).", "Together these used 11 vCPU-hours."]}}